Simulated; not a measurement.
{"material": "P-3m1 PtS₂(0001) on P4/nmm LaOBr(001)", "family": "junctions of semiconductors and insulators", "design": {"substrate": "LaOBr", "film": "PtS2", "fit": 1}, "method": "One abrupt interface between two stoichiometric slabs in vacuum, at 0 K, with the film strained to the substrate. Indices are on the axes of each space group's standard setting. Each crystal was relaxed beforehand in r²SCAN+rVV10 in VASP. The learned potential PET-MAD ranked its faces and endings, and with D3 chose the arrangement, and but for magnetic metals and some other magnets set the film's thinning and inner displacements and each slab's far face, which DFT holds as they are. r²SCAN+rVV10 in our DFT code (PAW, 480 eV, dipole correction) relaxed up to 6 Å on each side of the interface, and the same atoms of each slab alone, for up to three pairs of endings. The values are those of the pair with the highest work of separation less the cost of its two cuts, which is the potential's less what the bare slabs gain in DFT. Band edges are those of the unstrained bulk crystals in HSE06, plus any spin–orbit shift from r²SCAN in VASP, lined up by the atoms' potentials in each slab's middle, and followed to the interface along any field there.", "check_against_measurements": {"summary": "The valence offsets were compared with published measurements on 103 pairs, whatever face was measured, and the conduction offsets on 40, many of them derived from measured gaps. They were 0.91 and 0.93 eV off (root mean square). Half of the valence offsets were within 0.38 eV, but 19 missed by over 1 eV, and the worst by 3.9 eV. Sorted afterwards, those with a face that is said to be made neutral by a partly filled plane, or with a warning of a field, did no better than predicting no change, and those with a gap of over 6 eV were about 1.2 eV off. The work and the dipole are unchecked. About a fifth of the library was added after this comparison: most of its magnets, ordered alloys and semimetals, every crystal of over 24 atoms, and those with Pr, Nd or a noble gas.", "properties": {"valence offset": {"bar": "missed, with a mean error in a change of 0.92 eV, against a bar of 0.35 and 1.76 for predicting no change", "least_change_taken_as_resolved": "0.95 eV"}, "conduction offset": {"bar": "missed, with a mean error in a change of 0.70 eV, against a bar of 0.35 and 1.42 for predicting no change", "least_change_taken_as_resolved": "0.95 eV"}}}, "warnings": ["Nothing tests how far the two crystals would react in time, or whether this interface could be grown. Other faces, endings or oxygen contents can give very different values."], "substrate": {"formula": "LaOBr", "space_group": "P4/nmm", "lattice_lengths_A": [4.143, 4.143, 7.401], "face": "(001)", "cells_in_the_ending": 1, "outer_planes_before_relaxing": "Br, La at 1.5 Å, O₂ at 2.7 Å", "on_the_relaxed_bare_face": "each element's outermost atom lies at a depth of 0.0 Å for Br, 1.6 Å for La and 2.8 Å for O", "hse06_gap_eV": 5.02, "r2scan_rvv10_gap_without_spin_orbit_coupling_eV": 4.18, "spin_orbit_coupling_included": true, "bare_ionisation_energy_eV": 7.65, "bare_electron_affinity_eV": 2.63}, "film": {"formula": "PtS2", "space_group": "P-3m1", "lattice_lengths_A": [3.556, 3.556, 5.094], "face": "(0001)", "cells_in_the_ending": 1, "outer_planes_before_relaxing": "S, Pt at 1.2 Å, S at 2.5 Å", "on_the_relaxed_bare_face": "each element's outermost atom lies at a depth of 0.0 Å for S and 1.3 Å for Pt", "note": "The lattice lengths are the unstrained crystal's, and the bare levels the strained film's.", "hse06_gap_eV": 1.2, "r2scan_rvv10_gap_without_spin_orbit_coupling_eV": 0.73, "spin_orbit_coupling_included": true, "bare_ionisation_energy_eV": 5.92, "bare_electron_affinity_eV": 4.72}, "fit": "5 cells of PtS₂(0001) on 3 of LaOBr(001), with [1-100] along [110], in 51.5 Å² and 129 atoms; the film is strained by −1.1% and −4.9% in the plane and +4.5% along its normal", "values": {"valence_offset_eV": 1.85, "conduction_offset_eV": -1.97, "work_of_separation_J_per_m2": 0.24, "shortest_distance_across_A": 3.6, "interface_dipole_eV": 0.12, "alignment": "straddling (type I), with the lower conduction edge in PtS₂ and the higher valence edge in PtS₂"}, "standard_errors": {}, "definitions": {"valence_offset_eV": "The film's valence edge less the substrate's.", "conduction_offset_eV": "The film's conduction edge less the substrate's.", "work_of_separation_J_per_m2": "The energy to part the interface into two relaxed slabs, with the film still strained.", "shortest_distance_across_A": "The shortest distance between an atom of the substrate and one of the film.", "interface_dipole_eV": "How far joining raises the film's levels against the substrate's, from where a common vacuum level puts them."}, "search": ["the learned potential PET-MAD, with D3's dispersion, relaxed 32 placings, and has a work of separation of 0.26 J/m² for this one", "LaOBr ends, before relaxing and in one cell of its face, in Br, La at 1.5 Å, O₂ at 2.7 Å", "PtS₂ ends, before relaxing and in one cell of its face, in S, Pt at 1.2 Å, S at 2.5 Å"], "other_endings": [], "bonding": "shortest distance across 3.60 Å (S–Br, the film's atom first); contacts within 1.17 times their covalent radii and 0.7 Å of both atoms' shortest: none", "structure": {"cell_A": [[4.143, 4.143, 0.0], [-8.287, 4.143, 0.0], [0.0, 0.0, 60.48]], "symbols": "Br La O O La Br Br La O O La Br Br La O O La Br Br La O O La Br Br La O O La Br Br La O O La Br Br La O O La Br Br La O O La Br Br La O O La Br S Pt S S Pt S S Pt S S Pt S S Pt S S Pt S S Pt S S Pt S S Pt S S Pt S S Pt S S Pt S S Pt S S Pt S S Pt S S Pt S S Pt S S Pt S S Pt S S Pt S S Pt S S Pt S S Pt S S Pt S S Pt S", "substrate_atoms": 54, "positions_from_the_learned_potential_A": [[-2.07, 4.15, 6.66], [-4.14, 6.22, 8.25], [-4.14, 4.15, 9.45], [-2.07, 6.22, 9.45], [-2.07, 4.15, 10.65], [-4.14, 6.21, 12.14], [-2.07, 4.14, 14.17], [-4.14, 6.21, 15.66], [-4.14, 4.14, 16.85], [-2.07, 6.21, 16.85], [-2.07, 4.14, 18.05], [-4.14, 6.21, 19.54], [-2.07, 4.14, 21.57], [-4.14, 6.21, 23.07], [-4.14, 4.14, 24.27], [-2.07, 6.21, 24.27], [-2.07, 4.14, 25.47], [-4.17, 6.19, 26.98], [-6.22, 4.15, 6.66], [0.0, 2.07, 8.25], [-8.28, 4.15, 9.45], [-6.21, 6.22, 9.45], [-6.21, 4.15, 10.65], [0.0, 2.07, 12.14], [-6.21, 4.14, 14.17], [0.0, 2.07, 15.66], [0.0, 0.0, 16.85], [2.07, 2.07, 16.85], [-6.21, 4.14, 18.05], [0.0, 2.07, 19.54], [-6.21, 4.14, 21.57], [0.0, 2.07, 23.07], [-8.28, 4.15, 24.27], [-6.21, 6.21, 24.26], [-6.22, 4.14, 25.47], [0.04, 2.12, 27.0], [2.07, 4.15, 6.66], [-4.14, 2.07, 8.25], [0.01, 4.15, 9.45], [-2.07, 2.07, 9.45], [2.07, 4.15, 10.65], [-4.14, 2.07, 12.14], [2.07, 4.14, 14.17], [-4.14, 2.07, 15.66], [0.0, 4.14, 16.85], [-2.07, 2.07, 16.85], [2.07, 4.14, 18.05], [-4.14, 2.07, 19.54], [2.07, 4.14, 21.57], [-0.0, 6.21, 23.07], [0.0, 4.14, 24.26], [-2.07, 2.07, 24.27], [2.08, 4.15, 25.46], [-0.02, 6.19, 26.98], [0.93, 5.53, 53.82], [1.5, 3.62, 52.52], [-1.24, 0.88, 51.24], [1.0, 5.61, 48.52], [1.57, 3.69, 47.23], [-1.18, 0.95, 45.94], [1.0, 5.61, 43.2], [1.57, 3.69, 41.91], [-1.18, 0.95, 40.62], [1.0, 5.61, 37.87], [1.57, 3.69, 36.58], [-1.18, 0.95, 35.3], [1.07, 5.67, 32.57], [1.63, 3.75, 31.29], [-1.12, 1.0, 30.0], [-5.7, 3.87, 53.82], [-0.99, 6.1, 52.52], [-3.73, 3.36, 51.24], [-5.63, 3.95, 48.52], [-0.92, 6.18, 47.23], [-3.66, 3.43, 45.94], [-5.63, 3.95, 43.2], [-0.92, 6.18, 41.91], [-3.66, 3.43, 40.62], [-5.63, 3.95, 37.87], [-0.92, 6.18, 36.58], [-3.66, 3.43, 35.3], [-5.56, 4.02, 32.55], [-0.84, 6.25, 31.28], [-3.58, 3.52, 29.98], [-2.39, 4.7, 53.82], [-1.81, 2.79, 52.52], [-0.41, 4.19, 51.24], [-2.32, 4.78, 48.52], [-1.75, 2.86, 47.23], [-0.35, 4.26, 45.94], [-2.32, 4.78, 43.2], [-1.75, 2.86, 41.91], [-0.35, 4.26, 40.62], [-2.32, 4.78, 37.87], [-1.75, 2.86, 36.58], [-0.35, 4.26, 35.3], [-2.24, 4.85, 32.56], [-1.68, 2.93, 31.29], [-0.28, 4.33, 29.99], [0.1, 2.22, 53.82], [-7.62, 4.45, 52.52], [-6.21, 5.85, 51.24], [0.17, 2.3, 48.52], [-7.55, 4.52, 47.23], [-6.15, 5.92, 45.94], [0.17, 2.3, 43.2], [-7.55, 4.52, 41.91], [-6.15, 5.92, 40.62], [0.17, 2.3, 37.87], [-7.55, 4.52, 36.58], [-6.15, 5.92, 35.3], [0.23, 2.35, 32.57], [-7.48, 4.58, 31.29], [-6.08, 5.98, 29.99], [-4.87, 7.19, 53.82], [-4.3, 5.27, 52.52], [-2.9, 6.68, 51.24], [-4.8, 7.27, 48.52], [-4.23, 5.35, 47.23], [-2.84, 6.75, 45.94], [-4.8, 7.27, 43.2], [-4.23, 5.35, 41.91], [-2.84, 6.75, 40.62], [-4.8, 7.27, 37.87], [-4.23, 5.35, 36.58], [-2.84, 6.75, 35.3], [-4.74, 7.33, 32.57], [-4.15, 5.42, 31.28], [-2.74, 6.83, 29.98]], "relaxed_positions_A": [[-2.07, 4.15, 6.66], [-4.14, 6.22, 8.25], [-4.14, 4.15, 9.45], [-2.07, 6.22, 9.45], [-2.07, 4.15, 10.65], [-4.14, 6.21, 12.14], [-2.07, 4.14, 14.17], [-4.14, 6.21, 15.66], [-4.14, 4.14, 16.85], [-2.07, 6.21, 16.85], [-2.07, 4.14, 18.05], [-4.14, 6.21, 19.54], [-2.07, 4.14, 21.57], [-4.14, 6.21, 23.06], [-4.14, 4.14, 24.25], [-2.07, 6.21, 24.25], [-2.07, 4.14, 25.45], [-4.16, 6.2, 27.01], [-6.22, 4.15, 6.66], [0.0, 2.07, 8.25], [-8.28, 4.15, 9.45], [-6.21, 6.22, 9.45], [-6.21, 4.15, 10.65], [0.0, 2.07, 12.14], [-6.21, 4.14, 14.17], [0.0, 2.07, 15.66], [0.0, 0.0, 16.85], [2.07, 2.07, 16.85], [-6.21, 4.14, 18.05], [0.0, 2.07, 19.54], [-6.21, 4.14, 21.57], [-0.0, 2.07, 23.06], [-8.29, 4.14, 24.26], [-6.22, 6.21, 24.25], [-6.21, 4.15, 25.45], [0.02, 2.09, 27.02], [2.07, 4.15, 6.66], [-4.14, 2.07, 8.25], [0.01, 4.15, 9.45], [-2.07, 2.07, 9.45], [2.07, 4.15, 10.65], [-4.14, 2.07, 12.14], [2.07, 4.14, 14.17], [-4.14, 2.07, 15.66], [0.0, 4.14, 16.85], [-2.07, 2.07, 16.85], [2.07, 4.14, 18.05], [-4.14, 2.07, 19.54], [2.07, 4.14, 21.57], [-0.0, 6.22, 23.06], [-0.0, 4.14, 24.25], [-2.07, 2.07, 24.26], [2.07, 4.14, 25.44], [-0.01, 6.2, 27.01], [0.9, 5.49, 54.24], [1.47, 3.58, 52.94], [-1.27, 0.84, 51.67], [0.97, 5.57, 48.94], [1.54, 3.66, 47.65], [-1.21, 0.91, 46.36], [0.97, 5.57, 43.62], [1.54, 3.66, 42.33], [-1.21, 0.91, 41.04], [0.97, 5.57, 38.3], [1.54, 3.66, 37.01], [-1.21, 0.91, 35.72], [1.08, 5.68, 32.84], [1.65, 3.77, 31.56], [-1.1, 1.02, 30.27], [-5.73, 3.84, 54.24], [-1.02, 6.07, 52.94], [-3.76, 3.32, 51.67], [-5.66, 3.92, 48.94], [-0.95, 6.14, 47.65], [-3.69, 3.4, 46.36], [-5.66, 3.92, 43.62], [-0.95, 6.14, 42.33], [-3.69, 3.4, 41.04], [-5.66, 3.92, 38.3], [-0.95, 6.14, 37.01], [-3.69, 3.4, 35.72], [-5.55, 4.03, 32.83], [-0.83, 6.26, 31.55], [-3.57, 3.52, 30.26], [-2.42, 4.66, 54.24], [-1.84, 2.75, 52.94], [-0.44, 4.15, 51.67], [-2.35, 4.74, 48.94], [-1.78, 2.83, 47.65], [-0.38, 4.22, 46.36], [-2.35, 4.74, 43.62], [-1.78, 2.83, 42.33], [-0.38, 4.22, 41.04], [-2.35, 4.74, 38.3], [-1.78, 2.83, 37.01], [-0.38, 4.22, 35.72], [-2.23, 4.86, 32.83], [-1.67, 2.94, 31.55], [-0.27, 4.34, 30.26], [0.07, 2.18, 54.24], [-7.65, 4.41, 52.94], [-6.24, 5.81, 51.67], [0.14, 2.26, 48.94], [-7.58, 4.48, 47.65], [-6.18, 5.88, 46.36], [0.14, 2.26, 43.62], [-7.58, 4.48, 42.33], [-6.18, 5.88, 41.04], [0.14, 2.26, 38.3], [-7.58, 4.48, 37.01], [-6.18, 5.88, 35.72], [0.24, 2.36, 32.84], [-7.47, 4.6, 31.55], [-6.07, 6.0, 30.26], [-4.9, 7.15, 54.24], [-4.33, 5.24, 52.94], [-2.93, 6.64, 51.67], [-4.83, 7.23, 48.94], [-4.26, 5.31, 47.65], [-2.87, 6.71, 46.36], [-4.83, 7.23, 43.62], [-4.26, 5.31, 42.33], [-2.87, 6.71, 41.04], [-4.83, 7.23, 38.3], [-4.26, 5.31, 37.01], [-2.87, 6.71, 35.72], [-4.72, 7.34, 32.84], [-4.15, 5.43, 31.55], [-2.74, 6.83, 30.26]], "largest_force_eV_per_A": 0.036}, "run_times": ["structure search with the learned potential PET-MAD and D3 (129 atoms): 304 s on 16 vCPUs (AMD EPYC).", "r²SCAN+rVV10 potentials and edges of a bulk crystal in our DFT code, 2 runs (3 to 6 atoms): 4 to 14 s each on 16 vCPUs (AMD EPYC, Intel Xeon).", "HSE06 band edges of a bulk crystal in our DFT code, 2 runs (3 to 6 atoms): 6 s each on 16 vCPUs (AMD EPYC, Intel Xeon).", "r²SCAN+rVV10 relaxation of a slab in our DFT code, 3 runs (54 to 129 atoms): 39 to 1,442 s each on 16 vCPUs (Intel Xeon).", "r²SCAN+rVV10 single point of a slab in our DFT code, 3 runs (54 to 129 atoms): 33 to 302 s each on 16 vCPUs (AMD EPYC, Intel Xeon)."]}